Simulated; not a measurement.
{"series": "Adsorption of the dimethylaminosilanes on Si(100)-(2×1), with one H on each dimer atom, beyond DFT", "what_changes": "the number of amino groups", "about": "These values are gathered from the members' own records, and the series may have further members that aren't given here. A pair of members is compared in the methods that have both. The methods disagree on it if two put it in opposite orders, each by more than any stated margin, and it's otherwise too close to tell if one is within that margin. Signs are counted likewise. A percentage is null where the mean size is within the margin. Agreement between methods doesn't show that they're right.", "quantities": [{"quantity": "adsorption energy, in eV", "methods_and_checks": ["Plane-wave PAW DFT, with one adsorbate in a periodic slab's cell. A learned potential proposed the poses, r²SCAN+rVV10 relaxed the best, and the other functionals took its lowest structure, which they relaxed again on metals and left as it was elsewhere, so another form may be lower in them. Each value is for the lowest structure found in which the adsorbate stays whole, counted from the clean slab and the free adsorbate, and is negative for binding. A member that reacted in every start, or in effect in its lowest structure, is missing. Reactions weren't searched for and no barrier was calculated, so a member with no remark on a lower product may be only metastable too. Members can also differ in their cell, as each one's coverage shows, and unlike surfaces in their slab's thickness and in how fully they're ended. The methods beyond DFT are single points on r²SCAN+rVV10's structures. The RPA takes the whole slab and PBEsol's orbitals, and rSE adds renormalised single excitations. A CCSD(T)-corrected value is RPA+rSE's on the slab, or failing that r²SCAN+rVV10's, plus CCSD(T)'s difference from it on a capped cluster."], "members": [{"member": "SiH4", "note": "0.8 per nm²; no bond to the surface; in r²SCAN+rVV10 its class is unchecked against measurements; in CCSD(T) its class is unchecked against measurements", "CCSD(T)-corrected": -0.21, "RPA+rSE": -0.21, "RPA": -0.15, "r²SCAN+rVV10": -0.19, "rev-vdW-DF2": -0.2, "RPBE-D3": -0.18, "HSE06-D3": -0.3, "ωB97M-V": -0.27}, {"member": "SiH3(NMe2)", "note": "0.8 per nm²; no bond to the surface; in r²SCAN+rVV10 its class is unchecked against measurements; in RPA+rSE its class is unchecked against measurements", "RPA+rSE": -0.37, "RPA": -0.27, "r²SCAN+rVV10": -0.35, "rev-vdW-DF2": -0.36, "RPBE-D3": -0.33, "HSE06-D3": -0.49, "ωB97M-V": -0.46}], "agreement": {"margin": 0.05, "all methods": {"on_each_member's_sign": {"agree": 2, "disagree": 0}, "on_each_pair's_order": {"agree": 1, "disagree": 0}}, "RPA against RPA+rSE": {"on_each_member's_sign": {"agree": 2, "disagree": 0}, "on_each_pair's_order": {"agree": 1, "disagree": 0}, "mean_difference": 0.08, "mean_absolute_difference_as_percent_of_the_mean_size": 27.6, "mean_absolute_difference_in_changes_between_members_as_percent_of_their_mean_size": 25.0}, "r²SCAN+rVV10 against RPA+rSE": {"on_each_member's_sign": {"agree": 2, "disagree": 0}, "on_each_pair's_order": {"agree": 1, "disagree": 0}, "mean_difference": 0.02, "mean_absolute_difference_as_percent_of_the_mean_size": 6.9, "mean_absolute_difference_in_changes_between_members_as_percent_of_their_mean_size": 0.0}, "rev-vdW-DF2 against RPA+rSE": {"on_each_member's_sign": {"agree": 2, "disagree": 0}, "on_each_pair's_order": {"agree": 1, "disagree": 0}, "mean_difference": 0.01, "mean_absolute_difference_as_percent_of_the_mean_size": 3.4, "mean_absolute_difference_in_changes_between_members_as_percent_of_their_mean_size": 0.0}, "RPBE-D3 against RPA+rSE": {"on_each_member's_sign": {"agree": 2, "disagree": 0}, "on_each_pair's_order": {"agree": 1, "disagree": 0}, "mean_difference": 0.035, "mean_absolute_difference_as_percent_of_the_mean_size": 12.1, "mean_absolute_difference_in_changes_between_members_as_percent_of_their_mean_size": 6.2}, "HSE06-D3 against RPA+rSE": {"on_each_member's_sign": {"agree": 2, "disagree": 0}, "on_each_pair's_order": {"agree": 1, "disagree": 0}, "mean_difference": -0.105, "mean_absolute_difference_as_percent_of_the_mean_size": 36.2, "mean_absolute_difference_in_changes_between_members_as_percent_of_their_mean_size": 18.8}, "ωB97M-V against RPA+rSE": {"on_each_member's_sign": {"agree": 2, "disagree": 0}, "on_each_pair's_order": {"agree": 1, "disagree": 0}, "mean_difference": -0.075, "mean_absolute_difference_as_percent_of_the_mean_size": 25.9, "mean_absolute_difference_in_changes_between_members_as_percent_of_their_mean_size": 18.8}}}]}